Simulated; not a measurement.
{"series": "Adsorption of compounds of Ti on Si(111), with one H on each top Si atom", "what_changes": "the ligands", "about": "These values are gathered from the members' own records, and the series may have further members that aren't given here. A pair of members is compared in the methods that have both. The methods disagree on it if two put it in opposite orders, each by more than any stated margin, and it's otherwise too close to tell if one is within that margin. Signs are counted likewise. A percentage is null where the mean size is within the margin. Agreement between methods doesn't show that they're right.", "quantities": [{"quantity": "adsorption energy, in eV", "methods_and_checks": ["Plane-wave PAW DFT, with one adsorbate in a periodic slab's cell. A learned potential proposed the poses, r²SCAN+rVV10 relaxed the best, and the other functionals took its lowest structure, which they relaxed again on metals and left as it was elsewhere, so another form may be lower in them. Each value is for the lowest structure found in which the adsorbate stays whole, counted from the clean slab and the free adsorbate, and is negative for binding. A member that reacted in every start, or in effect in its lowest structure, is missing. Reactions weren't searched for and no barrier was calculated, so a member with no remark on a lower product may be only metastable too. Members can also differ in their cell, as each one's coverage shows, and unlike surfaces in their slab's thickness and in how fully they're ended."], "members": [{"member": "TiBr4", "note": "0.9 per nm²; no bond to the surface; its class is unchecked against measurements", "r²SCAN+rVV10": -0.35, "rev-vdW-DF2": -0.36, "RPBE-D3": -0.42, "HSE06-D3": -0.6, "ωB97M-V": -0.45}, {"member": "TiI4", "note": "0.9 per nm²; no bond to the surface; its class is unchecked against measurements", "r²SCAN+rVV10": -0.42, "rev-vdW-DF2": -0.44, "RPBE-D3": -0.5, "HSE06-D3": -0.76, "ωB97M-V": -0.56}, {"member": "Ti(OMe)4", "note": "0.9 per nm²; no bond to the surface; counted from the monomer, though its vapour can be largely dimers; its class is unchecked against measurements", "r²SCAN+rVV10": -0.45, "rev-vdW-DF2": -0.44, "RPBE-D3": -0.49, "HSE06-D3": -0.6, "ωB97M-V": -0.54}, {"member": "Ti(NMe2)4", "note": "0.9 per nm²; no bond to the surface; its class is unchecked against measurements", "r²SCAN+rVV10": -0.53, "rev-vdW-DF2": -0.52, "RPBE-D3": -0.55, "HSE06-D3": -0.68, "ωB97M-V": -0.66}], "agreement": {"margin": 0.05, "all methods": {"on_each_member's_sign": {"agree": 4, "disagree": 0}, "on_each_pair's_order": {"agree": 3, "disagree": 1, "too_close_to_tell": 2}}, "rev-vdW-DF2 against r²SCAN+rVV10": {"on_each_member's_sign": {"agree": 4, "disagree": 0}, "on_each_pair's_order": {"agree": 5, "disagree": 0, "too_close_to_tell": 1}, "mean_difference": -0.0025, "mean_absolute_difference_as_percent_of_the_mean_size": 2.9, "mean_absolute_difference_in_changes_between_members_as_percent_of_their_mean_size": 19.3}, "RPBE-D3 against r²SCAN+rVV10": {"on_each_member's_sign": {"agree": 4, "disagree": 0}, "on_each_pair's_order": {"agree": 4, "disagree": 0, "too_close_to_tell": 2}, "mean_difference": -0.0525, "mean_absolute_difference_as_percent_of_the_mean_size": 12.0, "mean_absolute_difference_in_changes_between_members_as_percent_of_their_mean_size": 36.8}, "HSE06-D3 against r²SCAN+rVV10": {"on_each_member's_sign": {"agree": 4, "disagree": 0}, "on_each_pair's_order": {"agree": 3, "disagree": 1, "too_close_to_tell": 2}, "mean_difference": -0.223, "mean_absolute_difference_as_percent_of_the_mean_size": 50.9, "mean_absolute_difference_in_changes_between_members_as_percent_of_their_mean_size": 117.5}, "ωB97M-V against r²SCAN+rVV10": {"on_each_member's_sign": {"agree": 4, "disagree": 0}, "on_each_pair's_order": {"agree": 5, "disagree": 0, "too_close_to_tell": 1}, "mean_difference": -0.115, "mean_absolute_difference_as_percent_of_the_mean_size": 26.3, "mean_absolute_difference_in_changes_between_members_as_percent_of_their_mean_size": 31.6}}}]}